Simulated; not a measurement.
{"step": "Ta(N(CH3)2)(NH)* → Ta(NH)* + N(CH3)2*", "face": "ε-TaN(10-11)", "method": "r²SCAN+rVV10 single points in two plane-wave PAW programs, our DFT code and VASP 6.6.1 (at 600 eV, mostly on its GW or hard potentials, with real-space projectors and from a rough start in RPBE), on a saddle and the minima on its two sides, as rev-vdW-DF2 made them from a learned potential's path. They share the slab of 96 atoms, the k-mesh and the smearing. Both values are without spin, so that they can be compared. rev-vdW-DF2 found no moment at the saddle, though r²SCAN may have a lower, magnetic state. The minima needn't be the lowest states of the reactants and products, and a star marks what is adsorbed. This tests the programs, and says nothing of the functional's own error.", "bonded": {"before": "Ta to 1 N and 4 Ta; N to 1 Ta (×2)", "top": "Ta to 1 N and 4 Ta; N to 1 Ta; N to 2 Ta", "after": "Ta to 1 N and 4 Ta; N to 2 Ta (×2)"}, "top_above_the_minimum_before_it_eV": {"our DFT code": 0.807, "VASP": 0.811, "difference": "0.004 eV, 0.5% of their mean size"}, "top_above_the_minimum_after_it_eV": {"our DFT code": 0.336, "VASP": 0.341, "difference": "0.005 eV, 1.5% of their mean size"}, "run_times": ["r²SCAN+rVV10 single point on a slab in our DFT code, with a search for lower electronic states, 3 runs (108 atoms): 309 to 867 s each on 16 vCPUs (AMD EPYC, Intel Xeon)."]}